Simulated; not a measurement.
{"material": "amorphous Mg₄₆Si₂₉Al₁₄Ta₁₁ oxide", "family": "silicate, aluminate and oxynitride glasses", "design": {"Al": 14, "Mg": 46, "Sr": 0, "La": 0, "Y": 0, "Sc": 0, "Ta": 11, "Ti": 0, "nitrogen": 0}, "nominal_atomic_percent": {"Mg": 18.22, "Si": 11.48, "Al": 5.54, "Ta": 4.36, "O": 60.4}, "method": "One small cell of this glass, which a learned potential quenched from the melt. r²SCAN in the DFT code relaxed the atoms without spin, in a cell whose volume the potential had set, and HSE06 was run on the result. A gap lies between a cell's highest filled and lowest empty levels at Γ, so tail and defect states count. The formation energy is from the elements' crystals and O₂ and N₂ molecules, with no correction. The quench is many orders of magnitude faster than any real melt's, and the glass has no hydrogen or pores, so a deposited film may be denser or lighter. This composition may crystallise or unmix when it is really melted.", "check_against_measurements": "None of these values has been checked against measurements.", "atoms_in_the_cell": {"Al": 4, "Mg": 15, "O": 49, "Si": 9, "Ta": 4}, "shows_crystalline_order": false, "formation_energy_ev_per_atom": -2.954, "r2scan_gap_ev": 4.396, "hse06_gap_ev": 5.475, "relaxation": {"converged": true, "steps": 7, "energy_change_ev": -0.12, "largest_force_left_ev_per_angstrom": 0.057}, "structure_from_the_learned_potential": {"cubic_cell_side_angstrom": 10.041, "positions_angstrom": {"Al": [[0.826, 5.635, 0.705], [6.515, 0.644, 9.931], [2.303, 7.572, 2.265], [4.877, 9.245, 3.109]], "Mg": [[5.674, 3.407, 9.382], [8.638, 4.008, 1.568], [0.106, 3.705, 6.756], [8.929, 6.165, 5.746], [2.18, 8.066, 5.386], [9.131, 1.037, 5.767], [3.583, 3.622, 6.089], [7.447, 7.096, 3.04], [9.476, 8.563, 0.264], [2.888, 0.948, 4.415], [6.699, 5.005, 6.946], [3.263, 2.123, 1.171], [2.466, 6.718, 8.081], [2.438, 0.023, 8.369], [7.418, 8.662, 7.836]], "O": [[9.448, 1.993, 7.6], [6.413, 0.095, 2.781], [1.639, 9.748, 6.472], [7.331, 5.154, 2.587], [6.579, 7.029, 6.619], [1.204, 7.318, 0.939], [0.059, 0.55, 1.132], [5.065, 4.919, 4.117], [5.407, 3.553, 6.912], [0.878, 7.392, 6.996], [0.476, 2.376, 5.222], [9.24, 5.292, 0.152], [4.242, 1.141, 2.881], [8.397, 2.665, 0.155], [5.812, 7.844, 3.918], [8.354, 7.367, 9.007], [0.676, 4.659, 2.157], [1.258, 2.53, 9.546], [7.453, 4.776, 5.145], [5.629, 9.179, 10.014], [3.075, 6.222, 2.998], [6.079, 1.589, 8.505], [8.959, 9.289, 6.691], [8.807, 7.594, 4.482], [1.235, 8.194, 3.567], [8.843, 5.169, 7.491], [6.419, 2.809, 3.437], [3.652, 7.043, 6.368], [8.102, 0.048, 9.46], [1.944, 5.211, 9.445], [3.775, 8.55, 1.748], [3.76, 9.107, 4.544], [3.298, 8.235, 9.016], [5.667, 9.532, 6.759], [3.947, 1.658, 5.899], [7.251, 1.552, 5.703], [3.325, 0.488, 0.01], [3.895, 3.847, 1.919], [9.328, 2.592, 2.846], [0.546, 9.553, 8.776], [2.065, 3.884, 7.307], [3.733, 3.198, 9.354], [2.722, 3.95, 4.284], [1.653, 1.693, 2.934], [5.911, 1.936, 0.972], [0.231, 4.955, 5.047], [8.863, 8.138, 2.078], [6.806, 5.031, 9.008], [9.614, 0.098, 3.739]], "Si": [[9.641, 8.489, 3.452], [5.811, 1.593, 2.572], [6.609, 4.386, 3.842], [4.032, 9.071, 0.152], [8.286, 5.742, 8.947], [2.279, 3.674, 8.914], [0.382, 8.94, 7.229], [0.115, 1.2, 2.608], [3.705, 4.765, 3.183]], "Ta": [[9.533, 1.507, 9.391], [5.726, 1.612, 6.647], [5.185, 7.97, 5.756], [0.798, 3.669, 3.863]]}}, "structure_relaxed_by_dft": {"cubic_cell_side_angstrom": 10.041, "positions_angstrom": {"Al": [[0.833, 5.622, 0.718], [6.509, 0.653, 9.925], [2.318, 7.564, 2.245], [4.885, 9.238, 3.118]], "Mg": [[5.671, 3.429, 9.504], [8.676, 4.01, 1.584], [0.082, 3.679, 6.771], [9.103, 6.272, 5.853], [2.198, 8.105, 5.354], [9.09, 1.025, 5.749], [3.549, 3.586, 6.085], [7.466, 7.069, 3.076], [9.485, 8.567, 0.267], [2.937, 0.955, 4.372], [6.738, 4.966, 6.923], [3.201, 2.111, 1.212], [2.432, 6.764, 8.099], [2.437, 0.056, 8.351], [7.401, 8.671, 7.86]], "O": [[9.427, 1.981, 7.604], [6.426, 0.084, 2.778], [1.62, 9.722, 6.478], [7.332, 5.136, 2.561], [6.546, 7.006, 6.643], [1.212, 7.307, 0.925], [0.027, 0.536, 1.145], [5.081, 4.919, 4.07], [5.393, 3.569, 6.82], [0.814, 7.372, 6.961], [0.436, 2.381, 5.22], [9.241, 5.298, 0.16], [4.262, 1.144, 2.854], [8.433, 2.701, 0.126], [5.814, 7.831, 3.934], [8.345, 7.362, 8.992], [0.678, 4.64, 2.173], [1.251, 2.553, 9.575], [7.483, 4.78, 5.123], [5.61, 9.201, 10.011], [3.084, 6.209, 2.969], [6.058, 1.624, 8.527], [8.94, 9.289, 6.701], [8.838, 7.586, 4.486], [1.242, 8.196, 3.538], [8.844, 5.165, 7.503], [6.431, 2.797, 3.445], [3.622, 7.082, 6.371], [8.092, 0.059, 9.437], [1.936, 5.212, 9.427], [3.77, 8.566, 1.74], [3.763, 9.127, 4.533], [3.29, 8.27, 9.006], [5.641, 9.526, 6.759], [3.923, 1.636, 5.91], [7.21, 1.544, 5.717], [3.3, 0.514, 0.018], [3.865, 3.832, 1.892], [9.353, 2.593, 2.852], [0.555, 9.507, 8.777], [2.036, 3.831, 7.306], [3.742, 3.214, 9.321], [2.741, 3.921, 4.273], [1.66, 1.669, 2.921], [5.974, 1.95, 0.988], [0.283, 4.97, 5.064], [8.858, 8.125, 2.072], [6.806, 5.019, 9.006], [9.611, 0.09, 3.743]], "Si": [[9.646, 8.484, 3.435], [5.831, 1.581, 2.577], [6.626, 4.382, 3.83], [4.009, 9.103, 0.149], [8.28, 5.736, 8.962], [2.28, 3.671, 8.91], [0.368, 8.937, 7.231], [0.116, 1.192, 2.613], [3.721, 4.748, 3.162]], "Ta": [[9.525, 1.506, 9.393], [5.698, 1.652, 6.671], [5.196, 7.958, 5.777], [0.814, 3.671, 3.891]]}}, "run_times": ["a learned potential's quench at 7 K/ps in LAMMPS, 4 melts to a run, 4 runs (401 to 402 atoms): 3,930 to 5,103 s each on 4 vCPUs (AMD EPYC).", "a learned potential's quench of 6 small cells in LAMMPS (81 atoms): 215 s on 4 vCPUs (AMD EPYC).", "r²SCAN relaxation, 6 runs (78 to 81 atoms): 39 to 96 s each on 16 vCPUs (AMD EPYC, Intel Xeon).", "r²SCAN single point, 6 runs (78 to 81 atoms): 6 to 15 s each on 16 vCPUs (AMD EPYC, Intel Xeon).", "HSE06 single point, 6 runs (78 to 81 atoms): 14 to 26 s each on 16 vCPUs (AMD EPYC, Intel Xeon)."]}